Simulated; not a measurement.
{"formula": "Cs2IrH4F10", "space_group": "P2_1/c", "property": "magnetic ordering temperature, exchange couplings and magnons", "method": {"name": "r²SCAN fit to collinear orders' energies, with a classical Monte Carlo", "program": "The DFT code and UppASD 6.0.2", "known_error": "On insulators in our tests, it came within a quarter of the measured ordering temperature for 8 of 17, and was mostly too high."}, "notes": ["These values belong to the calculated collinear order, which may well not be the real one, and another order would have others.", "The couplings are from the energies of collinear orders, with the relaxed crystal held. 13 runs were made, in cells of up to 68 atoms. The k-meshes have 18 to 36 points.", "The values leave out spin–orbit coupling.", "The remaining notes are on the crystal's structure and ground state.", "With spin–orbit coupling a gap in r²SCAN is usually too narrow, so it needn't be nearer the real one than the gap without.", "The magnetic orders were compared without spin–orbit coupling, which is strong on Ir, and can change which is lowest.", "r²SCAN can choose the wrong magnetic order, or give one to a crystal that really has none."], "caution": "The crystal's structure or ground state is in some doubt; see the notes after the results.", "structure": {"cell": {"a": 7.787, "b": 6.928, "c": 10.467, "beta": 115.35}, "sites": [["Cs", "4e", 0.3629, 0.22, 0.8336], ["Ir", "2a", 0, 0, 0], ["H", "4e", 0.1826, 0.5928, 0.0069], ["H", "4e", 0.223, 0.6996, 0.7701], ["F", "4e", 0.0174, 0.7362, 0.9465], ["F", "4e", 0.0493, 0.5848, 0.6941], ["F", "4e", 0.2693, 0.0284, 0.063], ["F", "4e", 0.2883, 0.5062, 0.0415], ["F", "4e", 0.3421, 0.7327, 0.3193]], "relaxed_in": "r²SCAN", "starting_structure": "a guess, made by putting other elements into another crystal's structure, and relaxing or resizing it with learned potentials"}, "values": {"curie_temperature_K": null}, "ground_state": {"method": "r²SCAN", "program": "dft", "energy_above_hull_meV_per_atom": 0, "magnetic_order": "ferromagnetic", "kind_of_order_is_decided_in_this_method": false}, "notes_on_the_results": {"notes": ["They are fitted to E = −Σ J e·e over pairs of unit vectors, so a positive J favours parallel spins. There are 4 couplings, out to 8.1 Å, which take in those of longer bonds. The fit misses the energies by 0.00 meV per spin, where those energies span 0.03 meV per spin. The spins are Ir 1.0 μB, by the orders' net moments.", "No coupling reaches 0.01 meV, so its spins are as good as free, and there are no values.", "The remaining notes are on the crystal's structure and ground state.", "The magnetic order is undecided, since the lowest states are too close to rank with confidence.", "Without a U, the gap in r²SCAN of a compound with moments on an open d shell can be several times too narrow.", "Spin–orbit coupling takes the ground state's largest spin moment from 0.51 to 0.32 μB."]}, "run_times": {"this_property": ["r²SCAN single point, 13 runs (spin-polarised): from 12 s (68 atoms, 18 k-points) to 54 s (68 atoms, 20 k-points) on 16 vCPUs, summing to 5.6 min."]}}